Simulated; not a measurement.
{"subject": "Segregation of Se to the Σ5 (210)[001] symmetric tilt boundary of Mo (bcc)", "series": ["Guests at the Σ5 (210)[001] symmetric tilt boundary of Mo (bcc), in which the guest changes", "Se at the grain boundaries of Mo (bcc), in which the boundary changes", "Se at the Σ5 (210)[001] symmetric tilt boundary of bcc metals, in which the host changes"], "method": "Plane-wave PAW r²SCAN, at a cutoff of 450 eV, with no spin–orbit coupling, zero-point energy or entropy. The periodic cell has 146 sites and one guest for every 0.89 nm² of the boundary, 7.0 Å from its images. Its size is fixed, and its second boundary, whose atoms are held, is 13.1 Å away. The learned potential PET-MAD proposed forms at the boundary from 38 starts. r²SCAN relaxed 8 of those forms, mostly the likeliest to be lowest. The perfect crystal, in a cell of 128 sites, was searched likewise. The starts had the guest both on sites and in holes, and an atom that it replaces goes to the perfect crystal. A guest beside a vacancy wasn't tried, and a large one may lie lower there. Relaxations ran to 0.015 eV/Å, looser than the program's default, on 4 k-points with a Gaussian smearing of 0.25 eV. Each energy is a single point on 24 k-points, at a smearing of 0.15 eV, with a search for lower electronic states, extrapolated to no smearing. In those the program solves a few k-points and interpolates to the rest, which isn't its default, and the search's trials take a coarser mesh. The other cells' meshes are about as dense. The other methods are such single points on r²SCAN's lowest structures, scaled to their own volume of Mo: PBEsol (300 eV, lengths × 0.9932) and RPBE (300 eV, lengths × 1.008). Neighbours are an element's atoms up to 1.25 times as far as its nearest. A segregation energy is a form's energy less that of the guest's lowest form in the perfect crystal, so a negative one means that the boundary binds it. Whether the guest would dissolve or precipitate isn't tested.", "known_errors": "In our tests on 14 cases in metals, twice the area moved the lowest segregation energy by 0.04 eV on average (6% of the mean size, and at most 0.20 eV), and the change in the work of separation by 0.05 eV on average (5% of the mean size, and at most 0.39 eV). Harder searches on other potentials found a form over 0.05 eV lower, in the bulk or at the boundary, in none of 40 random cases, and on the faces in 1 of 40.", "lab_check": "This sort missed its lab check, of segregation energies in metals. Differences between guests' enthalpies in one metal were off by 0.43 eV, or 139% of their measured size. The median of three of our higher-energy boundaries stood for a polycrystal. Ours is the lowest site's energy at 0 K, while a measurement is made hot, and averages over many sites.", "clean_boundary": {"method": "r²SCAN", "crystal": "bcc", "sigma": 5, "disorientation_deg": 36.87, "energy_J_m2": 2.16, "excess_volume_A": 0.24, "work_of_separation_J_m2": 4.6, "roomiest_hole_radius_A": 2.07, "roomiest_hole_radius_in_the_bulk_A": 1.76, "repeat_in_coincidence_cells": 4, "found_by": "A search of 8,089 trials on interatomic potentials, ranked by the learned PET-MAD, varied the grains' slide, the boundary's number of atoms and its repeat, at the crystal's composition. r²SCAN relaxed the lowest candidates, and this is the lowest of those that ended soundly, or the simplest that ties with it. Another form lies within 3% of its energy."}, "in_the_perfect_crystal": [{"form": "in place of Mo", "r²SCAN": {"site_without_the_guest": {"neighbours": "14 Mo at a mean 2.91 Å", "Voronoi_volume_A3": 15.6}, "guest_to_neighbours_A": {"Mo": [2.74, 2.74, 2.74, 2.74, 2.74, 2.74, 2.74, 2.75, 3.17, 3.18, 3.18, 3.18, 3.18, 3.18]}, "guest_Voronoi_volume_A3": 15.9, "largest_move_of_the_host_A": 0.03, "guest_Bader_charge_e": -0.89}}], "at_the_boundary": [{"form": "in place of Mo, 0.3 Å from the plane", "such_places_per_nm2": 2.25, "r²SCAN": {"site_without_the_guest": {"neighbours": "9 Mo at a mean 2.73 Å", "Voronoi_volume_A3": 15.8}, "guest_off_that_site_A": 0.41, "guest_to_neighbours_A": {"Mo": [2.54, 2.55, 2.58, 2.58, 2.62, 2.72, 2.73, 2.75, 2.89, 3.06]}, "guest_Voronoi_volume_A3": 14.9, "largest_move_of_the_host_A": 0.21, "guest_Bader_charge_e": -1.0, "segregation_energy_eV": -1.87}}, {"form": "in place of Mo, 0.5 Å from the plane", "such_places_per_nm2": 2.25, "r²SCAN": {"site_without_the_guest": {"neighbours": "9 Mo at a mean 2.75 Å", "Voronoi_volume_A3": 16.4}, "guest_off_that_site_A": 0.66, "guest_to_neighbours_A": {"Mo": [2.54, 2.56, 2.57, 2.6, 2.6, 2.73, 2.74, 2.75, 2.89, 3.05]}, "guest_Voronoi_volume_A3": 14.9, "largest_move_of_the_host_A": 0.61, "guest_Bader_charge_e": -1.0, "segregation_energy_eV": -1.86}}, {"form": "in place of Mo, on the plane", "such_places_per_nm2": 1.13, "r²SCAN": {"site_without_the_guest": {"neighbours": "8 Mo at a mean 2.70 Å", "Voronoi_volume_A3": 16.4}, "guest_off_that_site_A": 0.78, "guest_to_neighbours_A": {"Mo": [2.48, 2.48, 2.53, 2.53, 2.58, 2.58]}, "guest_Voronoi_volume_A3": 16.2, "largest_move_of_the_host_A": 0.23, "guest_Bader_charge_e": -0.96, "segregation_energy_eV": -1.72}}, {"form": "in place of Mo, 1.0 Å from the plane", "such_places_per_nm2": 2.25, "r²SCAN": {"site_without_the_guest": {"neighbours": "11 Mo at a mean 2.83 Å", "Voronoi_volume_A3": 16.0}, "guest_to_neighbours_A": {"Mo": [2.6, 2.62, 2.64, 2.66, 2.67, 2.68, 2.81, 2.94, 3.11, 3.22]}, "guest_Voronoi_volume_A3": 16.0, "largest_move_of_the_host_A": 0.09, "guest_Bader_charge_e": -0.97, "segregation_energy_eV": -1.13}}, {"form": "in place of Mo, 1.0 Å from the plane", "such_places_per_nm2": 2.25, "r²SCAN": {"site_without_the_guest": {"neighbours": "10 Mo at a mean 2.80 Å", "Voronoi_volume_A3": 15.8}, "guest_to_neighbours_A": {"Mo": [2.6, 2.62, 2.63, 2.65, 2.67, 2.68, 2.82, 2.95, 3.14, 3.21]}, "guest_Voronoi_volume_A3": 16.0, "largest_move_of_the_host_A": 0.39, "guest_Bader_charge_e": -0.97, "segregation_energy_eV": -1.13}}, {"form": "in place of Mo, 1.1 Å from the plane", "such_places_per_nm2": 2.25, "r²SCAN": {"site_without_the_guest": {"neighbours": "12 Mo at a mean 2.85 Å", "Voronoi_volume_A3": 15.7}, "guest_to_neighbours_A": {"Mo": [2.6, 2.63, 2.63, 2.66, 2.67, 2.68, 2.81, 2.96, 3.12, 3.22, 3.24]}, "guest_Voronoi_volume_A3": 16.0, "largest_move_of_the_host_A": 1.42, "guest_Bader_charge_e": -0.97, "segregation_energy_eV": -1.08}}, {"form": "in place of Mo, 1.4 Å from the plane (the roomiest site)", "such_places_per_nm2": 2.25, "r²SCAN": {"site_without_the_guest": {"neighbours": "15 Mo at a mean 3.06 Å", "Voronoi_volume_A3": 18.1}, "guest_to_neighbours_A": {"Mo": [2.65, 2.66, 2.67, 2.68, 2.69, 2.83, 2.83, 3.16, 3.21, 3.23, 3.24]}, "guest_Voronoi_volume_A3": 17.4, "largest_move_of_the_host_A": 1.21, "guest_Bader_charge_e": -0.83, "segregation_energy_eV": -0.68}}, {"form": "in place of Mo, 2.5 Å from the plane (the tightest site)", "such_places_per_nm2": 2.25, "r²SCAN": {"site_without_the_guest": {"neighbours": "13 Mo at a mean 2.85 Å", "Voronoi_volume_A3": 15.2}, "guest_to_neighbours_A": {"Mo": [2.57, 2.59, 2.62, 2.65, 2.74, 2.75, 2.81, 2.88, 2.88, 3.15, 3.18, 3.19]}, "guest_Voronoi_volume_A3": 15.4, "largest_move_of_the_host_A": 0.22, "guest_Bader_charge_e": -0.91, "segregation_energy_eV": -0.66}}], "lowest_form": {"segregation_energy_eV": {"r²SCAN": -1.87, "PBEsol": -1.6, "RPBE": -1.63}, "agreement": "The methods agree on the sign. In r²SCAN, PBEsol and RPBE the boundary binds the guest. They span 0.27 eV, or 14% of the largest."}, "cohesion": {"method": "The cell is parted at the weakest cut that was found for the clean boundary (others may be as weak) by 13 Å of vacuum, with a dipole correction, and relaxed. The change in the work of separation is the guest's energy on the faces less that in its lowest form at the boundary (Rice and Wang's measure), so a positive one strengthens it and a negative one embrittles it. This is ideal brittle parting, with no plasticity, and it matters only as far as the guest gathers there. r²SCAN relaxed 4 of the potential's forms on the faces. Some places that would also draw an added Mo atom out of the perfect crystal aren't counted for an added guest.", "lab_check": "This sort passed its lab check, of the sign of a guest's effect on cohesion in metals. Most of those measurements are loose, and the size of the change is unchecked.", "with_the_guest_in_its_lowest_form_on_or_just_under_either_face": {"form": "added, 0.8 Å beyond the outermost plane of a face", "r²SCAN": {"guest_to_neighbours_A": {"Mo": [2.62, 2.63, 2.77, 2.81, 3.06, 3.1]}, "largest_move_of_the_host_A": 0.15, "guest_Bader_charge_e": -0.89, "change_in_work_function_eV": 0.07, "segregation_energy_eV": -4.85}, "change_in_work_of_separation_eV_per_guest": {"r²SCAN": -2.98, "PBEsol": -2.75, "RPBE": -2.82}, "at_this_coverage": {"r²SCAN": {"J_m2": -0.54, "percent_of_the_clean_work": -11.7}}, "agreement": "The methods agree on the sign. In r²SCAN, PBEsol and RPBE it lowers the work of separation of the boundary. They span 0.23 eV, or 8% of the largest."}, "with_the_guest_left_where_that_cut_finds_it": {"form": "in place of Mo, 0.2 Å beyond the outermost plane of a face", "r²SCAN": {"site_without_the_guest": {"neighbours": "5 Mo at a mean 2.63 Å"}, "guest_to_neighbours_A": {"Mo": [2.63, 2.72, 2.73, 2.85, 3.1, 3.18, 3.28]}, "largest_move_of_the_host_A": 0.08, "guest_Bader_charge_e": -0.86, "change_in_work_function_eV": 0.05, "segregation_energy_eV": -4.48}, "change_in_work_of_separation_eV_per_guest": {"r²SCAN": -2.61, "PBEsol": -2.43, "RPBE": -2.49}, "at_this_coverage": {"r²SCAN": {"J_m2": -0.47, "percent_of_the_clean_work": -10.2}}, "agreement": "The methods agree on the sign. In r²SCAN, PBEsol and RPBE it lowers the work of this parting, which isn't the easiest. They span 0.18 eV, or 7% of the largest."}}, "structure": {"about": "The lowest form at the boundary, relaxed in r²SCAN, in Å, from the guest outwards. The boundary is normal to z.", "cell": [[12.603, 0.0, 0.0], [0.0, 7.045, 0.0], [0.0, 0.0, 26.192]], "atoms": "Se 0.00 0.00 0.00; Mo 0.02 -2.02 1.54; Mo 2.45 0.52 0.50; Mo -2.50 0.46 0.44; Mo -1.49 0.66 -2.00; Mo 1.57 0.66 -1.98; Mo -1.53 -2.17 -0.61; Mo 0.01 0.82 2.61; Mo 1.61 -2.15 -0.60; Mo 0.03 2.76 -0.87; Mo 0.04 -1.52 -2.65; Mo -1.57 2.89 1.96; Mo 1.60 2.90 1.97; Mo -3.17 -1.99 1.50; Mo 3.21 -1.98 1.50; Mo -1.57 -1.32 3.50; Mo 1.60 -1.31 3.51; Mo 0.04 1.37 -4.01; Mo -3.14 2.78 -0.96; Mo -3.09 -1.46 -2.61; Mo 3.22 2.77 -0.94; Mo -3.17 0.79 2.87; Mo 3.18 -1.45 -2.60; Mo 3.19 0.80 2.91; Mo -1.53 3.42 -3.25; Mo 1.62 3.42 -3.24; Mo 4.94 0.40 0.72; Mo -1.53 -0.76 -4.73; Mo -4.62 0.68 -1.87; Mo 1.63 -0.76 -4.71; Mo -5.01 0.40 0.66; Mo -4.66 -2.03 -0.57; Mo 4.75 0.68 -1.83; Mo 4.75 -2.03 -0.56; Mo -3.11 1.39 -3.97; Mo 3.20 1.39 -3.94; Mo -1.54 1.49 4.86; Mo 1.57 1.49 4.88; Mo 0.01 -3.48 4.15; Mo 0.01 -0.63 5.56; Mo -4.69 2.85 1.94; Mo 4.72 2.86 1.96; Mo -4.74 -1.35 3.54; Mo 4.76 -1.35 3.55; Mo 0.05 -2.87 -5.39; Mo -3.14 -3.48 4.18; Mo 3.16 -3.47 4.19; Mo -3.14 -0.65 5.62; Mo 3.17 -0.65 5.63; Mo -1.53 2.09 -6.11; Mo 1.62 2.09 -6.09; Mo -4.68 -0.74 -4.66; Mo -4.69 3.47 -3.21; Mo 4.78 -0.74 -4.65; Mo 4.78 3.47 -3.20; Mo -6.28 -2.06 1.51; Mo 0.05 -0.02 -6.82; Mo -3.10 -2.86 -5.38; Mo 3.20 -2.85 -5.36; Mo -6.28 2.73 -0.94; Mo -6.25 -1.42 -2.57; Mo -4.71 1.48 4.93; Mo -6.29 0.79 2.95; Mo 4.74 1.48 4.94; Mo -1.56 -2.76 6.28; Mo 1.59 -2.76 6.29; Mo 0.02 2.17 6.98; Mo -3.10 -0.01 -6.80; Mo 3.20 -0.01 -6.78; Mo -6.25 1.40 -3.93; Mo -1.56 0.06 7.70; Mo 1.59 0.07 7.71; Mo -4.68 2.09 -6.06; Mo 1.62 -2.12 -7.49; Mo -1.53 -2.12 -7.52; Mo -3.14 2.17 7.01; Mo 4.78 2.10 -6.04; Mo 3.16 2.17 7.02; Mo -6.29 -3.48 4.21; Mo -4.72 -2.77 6.32; Mo 4.74 -2.77 6.33; Mo -6.29 -0.67 5.67; Mo 0.01 -2.04 8.36; Mo 0.05 2.79 -8.23; Mo -6.26 -2.84 -5.34; Mo -4.68 -2.11 -7.45; Mo -4.71 0.05 7.74; Mo 4.77 -2.11 -7.43; Mo 4.74 0.05 7.75; Mo 1.62 0.72 -8.93; Mo -1.52 0.73 -8.96; Mo -3.14 -2.05 8.39; Mo -3.09 2.79 -8.20; Mo -6.25 0.00 -6.76; Mo 3.19 2.80 -8.18; Mo 3.16 -2.05 8.42; Mo -1.56 2.85 9.10; Mo 1.59 2.86 9.11; Mo -6.29 2.16 7.06; Mo 0.06 -1.41 -9.60; Mo 0.01 0.76 9.82; Mo -4.68 0.72 -8.90; Mo 4.77 0.72 -8.88; Mo -3.12 -1.41 -9.59; Mo 3.22 -1.40 -9.56; Mo -3.14 0.76 9.84; Mo 3.16 0.77 9.86; Mo -6.25 2.80 -8.16; Mo -1.55 -1.37 10.47; Mo -4.73 2.85 9.14; Mo 1.57 -1.36 10.49; Mo 4.74 2.85 9.16; Mo -6.29 -2.06 8.45; Mo 1.67 -3.52 -10.26; Mo -1.54 -3.51 -10.35; Mo 0.02 1.52 -11.22; Mo -6.26 -1.41 -9.54; Mo -4.70 -1.37 10.52; Mo 0.01 -3.51 11.08; Mo 4.73 -1.37 10.53; Mo 3.17 1.46 -11.15; Mo -3.07 1.48 -11.19; Mo 1.65 -0.73 -11.60; Mo -4.69 3.51 -10.18; Mo -1.55 -0.77 -11.62; Mo 4.78 3.50 -10.15; Mo -6.29 0.77 9.90; Mo -3.12 -3.51 11.11; Mo 3.11 -3.50 11.19; Mo -1.58 1.43 12.06; Mo 1.62 1.46 12.09; Mo -4.71 -0.73 -11.59; Mo 0.01 -0.69 12.52; Mo 4.78 -0.69 -11.58; Mo -6.23 1.43 -11.12; Mo -3.10 -0.73 12.52; Mo 3.14 -0.73 12.53; Mo -4.75 1.48 12.13; Mo 4.76 1.52 12.16; Mo 1.14 -3.15 -12.76; Mo -1.42 -3.15 -12.92; Mo -6.28 -3.48 11.29; Mo 3.64 -3.15 -12.50; Mo -3.91 -3.24 -12.63; Mo -6.27 -0.77 12.55; Mo 6.21 -3.15 -12.34"}, "run_times": ["relaxations with the learned potential PET-MAD, which propose the guest's sites, 3 runs (128 to 146 atoms): 117 to 204 s each on 16 vCPUs (AMD EPYC).", "r²SCAN relaxation, 17 runs (128 to 146 atoms): 169 to 1,685 s each on 8 vCPUs (AMD EPYC, AMD EPYC 9755, Intel Xeon 6975P-C).", "r²SCAN single point, with a search for lower electronic states, in the DFT code, 9 runs (128 to 146 atoms): 340 to 1,317 s each on 16 vCPUs (AMD EPYC, AMD EPYC 9755, Intel Xeon, Intel Xeon 6975P-C).", "r²SCAN single point, with a search for lower electronic states, in the DFT code, 2 runs (128 to 146 atoms): 41 to 43 s each on one H200.", "PBEsol stresses of the perfect crystal, for its lattice, in the DFT code (1 atoms): 5 s on 16 vCPUs (AMD EPYC).", "PBEsol single point, with a search for lower electronic states, in the DFT code, 2 runs (128 atoms): 144 to 154 s each on 16 vCPUs (AMD EPYC).", "RPBE stresses of the perfect crystal, for its lattice, in the DFT code (1 atoms): 4 s on 16 vCPUs (AMD EPYC).", "RPBE single point, with a search for lower electronic states, in the DFT code, 2 runs (128 atoms): 100 to 121 s each on 16 vCPUs (AMD EPYC).", "PBEsol single point, with a search for lower electronic states, in the DFT code, 3 runs (146 to 147 atoms): 23 to 34 s each on one H100.", "PBEsol single point, with a search for lower electronic states, in the DFT code, 2 runs (146 atoms): 21 to 32 s each on one H200.", "RPBE single point, with a search for lower electronic states, in the DFT code, 3 runs (146 to 147 atoms): 25 to 45 s each on one H100.", "RPBE single point, with a search for lower electronic states, in the DFT code, 2 runs (146 atoms): 25 to 26 s each on one H200.", "r²SCAN relaxation (146 atoms): 13 s on one H200.", "r²SCAN relaxation, 7 runs (146 to 147 atoms): 15 to 25 s each on one H100.", "r²SCAN single point, with a search for lower electronic states, in the DFT code, 5 runs (146 to 147 atoms): 77 to 119 s each on one H100."]}